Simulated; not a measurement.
{"subject": "Diffusion of Re along the Σ3 (112)[1-10] symmetric tilt boundary of W (bcc)", "series": ["Solutes and the host's own atoms diffusing along the Σ3 (112)[1-10] symmetric tilt boundary of W (bcc), in which the moving element changes", "Diffusion of Re along grain boundaries of W (bcc), in which the boundary changes", "Diffusion of Re along the Σ3 (112)[1-10] symmetric tilt boundary of metals, in which the host changes"], "method": "Plane-wave PAW r²SCAN, at a cutoff of 420 eV, with no spin–orbit coupling, zero-point energy, tunnelling or entropy. The periodic cell has 120 sites and one defect, 9.0 Å from its images. Its size is fixed, as are the atoms at its second boundary, 13.0 Å away. The perfect crystal's cell has 128 sites, and meshes that are about as dense. A learned potential proposed the defect's forms and the hops between them, some of several atoms at once, within about 4.5 Å of the boundary. An optimiser of ours then relaxed on r²SCAN's forces the forms that might be lowest, and the forms and saddles of the lowest routes, aiming at 0.03 eV/Å, on 6 k-points and with a Gaussian smearing of 0.25 eV. Those runs had no spin. It passed by those of the host's hops that the potential, corrected by the case's DFT results, put about 0.3 eV or more under their route's top. Hops in which atoms pass from site to site in a ring round the cell were left out. Each relaxed hop was traced from end to end, in steps that move no atom by more than about 1 Å, so a short one may have no points but its ends and its top. No frequencies were calculated. Each energy is a single point on 30 k-points, with a search for lower electronic states, extrapolated from a smearing of 0.15 eV. There the program solves a few k-points and interpolates to the rest, and the search's trials take a coarser mesh. The other methods are such single points on r²SCAN's deciding structures, on 30 k-points, scaled to their own volume of W: PBEsol (330 eV, lengths × 0.9952) and RPBE (330 eV, lengths × 1.0091). Lengths, charges and moments are r²SCAN's. A route is a chain of hops that carries Re on without end, at least partly along the named direction, and its migration barrier is its highest point over that defect's lowest form. A guest and its vacancy or extra atom travel together, within about half the cell's width, so routes on which they part are left out. Each activation energy counts from the lowest state in its own cell, so where the boundary binds the mover it can have a higher one than the crystal and still carry more. An activation energy adds the cost of forming that defect from the lowest state of Re in the same cell, with the host's atoms taken from or given to the perfect crystal.", "known_errors": "In random cases without a gap, a second search, twice as hard and on another potential, changed the easiest direction's value by 0.03 eV on average (2% of the mean value), and by over 0.1 eV in 4 of 32, and the other direction's by 0.02 eV on average (1% of the mean value), and by over 0.1 eV in 3 of 32. In tests, mostly of metals' grain boundaries, a new search in a cell of about twice the area changed the easiest direction's value by 0.15 eV on average (8% of the mean value), and by over 0.1 eV in 7 of 12, and the other direction's by 0.13 eV on average (6% of the mean value), and by over 0.1 eV in 3 of 11. One ordered boundary or interface at 0 K isn't a real one, which is more disordered and has many routes.", "lab_check": "This sort missed its lab check, of activation energies in metals. Differences between guests in one metal were off by 0.41 eV, or 148% of their measured size. Differences between metals' self-diffusion were off by 0.50 eV, or 54% of their measured size. Most guests' measurements are of the triple product, which includes segregation, and were compared with the route's top over the guest in the perfect crystal. The median of three of our higher-energy boundaries stood for a polycrystal. Each was taken in its easiest direction, though a real polycrystal needs the harder ones too.", "clean_boundary": {"method": "r²SCAN", "crystal": "bcc", "sigma": 3, "disorientation_deg": 60.0, "energy_J_m2": 0.831, "excess_volume_A": 0.09, "work_of_separation_J_m2": 6.65, "roomiest_hole_radius_A": 1.97, "roomiest_hole_radius_in_the_bulk_A": 1.77, "repeat_in_coincidence_cells": 1, "found_by": "A search of 3,727 trials on interatomic potentials, ranked by the learned PET-MAD, varied the grains' slide, the boundary's number of atoms and its repeat, at the crystal's composition. r²SCAN relaxed the lowest candidates, and this is the lowest of those that ended soundly, or the simplest that ties with it."}, "in_the_perfect_crystal": [{"defect": "Re on a site", "searched": {"PET-MAD": {"starts": 5, "forms": 1}, "r²SCAN": {"forms": 1}}, "forms": [{"form": "A", "Re": {"neighbours_A": {"W": [2.74, 2.74, 2.74, 2.74, 2.74, 2.74, 2.74, 2.74, 3.16, 3.16, 3.16, 3.16, 3.16, 3.16]}, "next_atom_beyond_those_A": 4.48, "Voronoi_volume_A3": 15.8, "from_the_nearest_W_site_A": 0.0, "Bader_charge_e": -0.71}, "over_the_lowest_form_eV": {"r²SCAN": 0.0}}], "lowest_form_over_the_lowest_state_of_Re_here_eV": {"r²SCAN": 0.0, "PBEsol": 0.0, "RPBE": 0.0}}, {"defect": "Re in place of W, with one W vacancy", "searched": {"PET-MAD": {"starts": 25, "forms": 5, "paths": 13}, "r²SCAN": {"forms": 2, "paths": 2}}, "forms": [{"form": "A", "Re": {"neighbours_A": {"W": [2.7, 2.7, 2.7, 2.7, 2.76, 2.76, 2.76, 2.76, 3.16, 3.16, 3.16, 3.16, 3.2]}, "next_atom_beyond_those_A": 4.43, "Voronoi_volume_A3": 16.0, "from_the_nearest_W_site_A": 0.04, "Bader_charge_e": -0.8}, "emptiest_W_site_before_it_was_emptied": {"neighbours_A": {"W": [2.74, 2.74, 2.74, 2.74, 2.74, 2.74, 2.74, 2.74, 3.17, 3.17, 3.17, 3.17, 3.17, 3.17]}, "next_atom_beyond_those_A": 4.48, "Voronoi_volume_A3": 15.9}, "nearest_atom_to_that_site_now_A": 2.71, "Re_to_that_A": 3.13, "over_the_lowest_form_eV": {"r²SCAN": 0.0}}, {"form": "B", "Re": {"neighbours_A": {"W": [2.71, 2.71, 2.71, 2.71, 2.73, 2.73, 2.74, 3.15, 3.15, 3.15, 3.17, 3.17, 3.17]}, "next_atom_beyond_those_A": 4.46, "Voronoi_volume_A3": 17.2, "from_the_nearest_W_site_A": 0.0, "Bader_charge_e": -0.63}, "emptiest_W_site_before_it_was_emptied": {"neighbours_A": {"W": [2.74, 2.74, 2.74, 2.74, 2.74, 2.74, 2.74, 2.74, 3.17, 3.17, 3.17, 3.17, 3.17, 3.17]}, "next_atom_beyond_those_A": 4.48, "Voronoi_volume_A3": 15.9}, "nearest_atom_to_that_site_now_A": 2.71, "Re_to_that_A": 2.75, "over_the_lowest_form_eV": {"r²SCAN": 0.0}}], "lowest_form_over_the_lowest_state_of_Re_here_eV": {"r²SCAN": 3.34, "PBEsol": 3.18, "RPBE": 2.97}, "main_hops": [{"hop": 1, "between_forms": ["B", "B"], "atoms_that_move_A": [["Re", 2.75]], "Re_at_the_top": {"neighbours_A": {"W": [2.65, 2.65, 2.66, 2.67, 2.67, 2.67]}, "next_atom_beyond_those_A": 3.27, "Voronoi_volume_A3": 19.3, "Bader_charge_e": -0.46}, "top_over_its_two_ends_eV": {"r²SCAN": [1.97, 1.97]}, "top_over_the_lowest_form_eV": {"r²SCAN": 1.97}}], "lowest_route_in_any_direction": {"hops_in_a_repeat": 5, "repeat_A": 2.74, "highest_hop": 1, "migration_barrier_eV": {"r²SCAN": 1.97, "PBEsol": 1.76, "RPBE": 1.7}}}, {"defect": "Re as an interstitial, or on a site beside an interstitial W atom", "not_calculated": "The learned potential put this defect's forms, and any routes that it found, over 1 eV above another's."}], "at_the_boundary": [{"defect": "Re on a site", "searched": {"PET-MAD": {"starts": 20, "forms": 4}, "r²SCAN": {"forms": 3}}, "forms": [{"form": "A", "Re": {"height_A": 1.39, "neighbours_A": {"W": [2.69, 2.71, 2.71, 2.72, 2.73, 2.74, 2.79, 2.79, 3.13, 3.15, 3.15, 3.18, 3.18]}, "next_atom_beyond_those_A": 3.89, "Voronoi_volume_A3": 16.0, "from_the_nearest_W_site_A": 0.02, "Bader_charge_e": -0.7}, "over_the_lowest_form_eV": {"r²SCAN": 0.0}}, {"form": "B", "Re": {"height_A": 0.0, "neighbours_A": {"W": [2.73, 2.74, 2.77, 2.77, 2.77, 2.78, 2.78, 2.78, 3.18, 3.18, 3.19, 3.19, 3.21, 3.21]}, "next_atom_beyond_those_A": 4.48, "Voronoi_volume_A3": 16.4, "from_the_nearest_W_site_A": 0.0, "Bader_charge_e": -0.68}, "over_the_lowest_form_eV": {"r²SCAN": 0.07}}], "lowest_form_over_the_lowest_state_of_Re_here_eV": {"r²SCAN": 0.0, "PBEsol": 0.0, "RPBE": 0.0}}, {"defect": "Re in place of W, with one W vacancy", "searched": {"PET-MAD": {"starts": 111, "forms": 87, "paths": 138}, "r²SCAN": {"forms": 21, "paths": 11}}, "forms": [{"form": "A", "Re": {"height_A": 1.4, "neighbours_A": {"W": [2.68, 2.68, 2.68, 2.7, 2.71, 2.79, 2.79, 3.09, 3.16, 3.16, 3.18, 3.19]}, "next_atom_beyond_those_A": 3.82, "Voronoi_volume_A3": 17.5, "from_the_nearest_W_site_A": 0.02, "Bader_charge_e": -0.63}, "emptiest_W_site_before_it_was_emptied": {"height_A": 1.37, "neighbours_A": {"W": [2.72, 2.73, 2.73, 2.74, 2.74, 2.74, 2.79, 2.79, 3.15, 3.16, 3.16, 3.19, 3.19]}, "next_atom_beyond_those_A": 3.88, "Voronoi_volume_A3": 16.2}, "nearest_atom_to_that_site_now_A": 2.6, "Re_to_that_A": 2.74, "over_the_lowest_form_eV": {"r²SCAN": 0.0}}, {"form": "B", "Re": {"height_A": 1.37, "neighbours_A": {"W": [2.67, 2.69, 2.7, 2.72, 2.72, 2.76, 2.76, 3.13, 3.13, 3.14, 3.2, 3.2]}, "next_atom_beyond_those_A": 3.76, "Voronoi_volume_A3": 17.5, "from_the_nearest_W_site_A": 0.01, "Bader_charge_e": -0.6}, "emptiest_W_site_before_it_was_emptied": {"height_A": 1.37, "neighbours_A": {"W": [2.72, 2.73, 2.73, 2.74, 2.74, 2.74, 2.79, 2.79, 3.15, 3.16, 3.16, 3.19, 3.19]}, "next_atom_beyond_those_A": 3.88, "Voronoi_volume_A3": 16.2}, "nearest_atom_to_that_site_now_A": 2.6, "Re_to_that_A": 2.73, "over_the_lowest_form_eV": {"r²SCAN": 0.02}}, {"form": "C", "Re": {"height_A": 0.03, "neighbours_A": {"W": [2.71, 2.72, 2.75, 2.75, 2.76, 2.77, 2.78, 2.8, 3.14, 3.18, 3.18, 3.18, 3.24]}, "next_atom_beyond_those_A": 4.46, "Voronoi_volume_A3": 16.5, "from_the_nearest_W_site_A": 0.03, "Bader_charge_e": -0.74}, "emptiest_W_site_before_it_was_emptied": {"height_A": 1.37, "neighbours_A": {"W": [2.72, 2.73, 2.73, 2.74, 2.74, 2.74, 2.79, 2.79, 3.15, 3.16, 3.16, 3.19, 3.19]}, "next_atom_beyond_those_A": 3.88, "Voronoi_volume_A3": 16.2}, "nearest_atom_to_that_site_now_A": 2.6, "Re_to_that_A": 3.18, "over_the_lowest_form_eV": {"r²SCAN": 0.03}}, {"form": "D", "Re": {"height_A": 1.39, "neighbours_A": {"W": [2.67, 2.7, 2.72, 2.73, 2.74, 2.76, 2.77, 3.12, 3.14, 3.15, 3.17, 3.19]}, "next_atom_beyond_those_A": 3.87, "Voronoi_volume_A3": 17.5, "from_the_nearest_W_site_A": 0.02, "Bader_charge_e": -0.62}, "emptiest_W_site_before_it_was_emptied": {"height_A": 2.63, "neighbours_A": {"W": [2.73, 2.73, 2.74, 2.74, 2.74, 2.75, 2.75, 2.78, 3.16, 3.16, 3.16, 3.16, 3.17, 3.21]}, "next_atom_beyond_those_A": 4.47, "Voronoi_volume_A3": 15.9}, "nearest_atom_to_that_site_now_A": 2.68, "Re_to_that_A": 2.72, "over_the_lowest_form_eV": {"r²SCAN": 0.57}}, {"form": "E", "Re": {"height_A": 1.96, "neighbours_A": {"W": [2.64, 2.65, 2.66, 2.67, 2.68, 2.7]}, "next_atom_beyond_those_A": 3.29, "Voronoi_volume_A3": 19.1, "from_the_nearest_W_site_A": 1.36, "Bader_charge_e": -0.52}, "emptiest_W_site_before_it_was_emptied": {"height_A": 1.37, "neighbours_A": {"W": [2.72, 2.73, 2.73, 2.74, 2.74, 2.74, 2.79, 2.79, 3.15, 3.16, 3.16, 3.19, 3.19]}, "next_atom_beyond_those_A": 3.88, "Voronoi_volume_A3": 16.2}, "nearest_atom_to_that_site_now_A": 1.37, "Re_to_that_A": 1.37, "over_the_lowest_form_eV": {"r²SCAN": 1.84}}], "lowest_form_over_the_lowest_state_of_Re_here_eV": {"r²SCAN": 3.02, "PBEsol": 2.99, "RPBE": 2.76}, "main_hops": [{"hop": 1, "between_forms": ["one that isn't listed", "one that isn't listed"], "atoms_that_move_A": [["W", 2.7]], "W_at_the_top": {"height_A": 1.3, "neighbours_A": {"W": [2.65, 2.66, 2.67, 2.8, 2.8, 2.81, 3.1, 3.11], "Re": [3.12]}, "next_atom_beyond_those_A": 3.56, "Voronoi_volume_A3": 19.4, "Bader_charge_e": 0.13}, "top_over_the_lowest_form_eV": {"r²SCAN": 1.67}}, {"hop": 2, "between_forms": ["A", "B"], "atoms_that_move_A": [["Re", 2.73]], "Re_at_the_top": {"height_A": 1.31, "neighbours_A": {"W": [2.63, 2.65, 2.66, 2.78, 2.79, 2.8, 3.08, 3.09, 3.09]}, "next_atom_beyond_those_A": 3.53, "Voronoi_volume_A3": 19.1, "Bader_charge_e": -0.49}, "top_over_its_two_ends_eV": {"r²SCAN": [1.71, 1.69]}, "top_over_the_lowest_form_eV": {"r²SCAN": 1.71}}, {"hop": 3, "between_forms": ["D", "one that isn't listed"], "atoms_that_move_A": [["W", 2.65]], "W_at_the_top": {"height_A": 1.79, "neighbours_A": {"W": [2.66, 2.67, 2.71, 2.72, 2.73, 2.75]}, "next_atom_beyond_those_A": 3.15, "Voronoi_volume_A3": 19.5, "Bader_charge_e": 0.09}, "top_over_the_lowest_form_eV": {"r²SCAN": 1.84}}, {"hop": 4, "between_forms": ["A", "one that isn't listed"], "atoms_that_move_A": [["W", 2.65]], "W_at_the_top": {"height_A": 2.07, "neighbours_A": {"W": [2.66, 2.68, 2.69, 2.7, 2.7, 2.72]}, "next_atom_beyond_those_A": 3.21, "Voronoi_volume_A3": 19.4, "Bader_charge_e": 0.11}, "top_over_the_lowest_form_eV": {"r²SCAN": 1.85}}, {"hop": 5, "between_forms": ["one that isn't listed", "E"], "atoms_that_move_A": [["Re", 1.35]], "Re_at_the_top": {"height_A": 2.08, "neighbours_A": {"W": [2.64, 2.67, 2.68, 2.68, 2.69, 2.7]}, "next_atom_beyond_those_A": 3.16, "Voronoi_volume_A3": 19.1, "Bader_charge_e": -0.5}, "top_over_the_lowest_form_eV": {"r²SCAN": 1.86}}, {"hop": 6, "between_forms": ["E", "D"], "atoms_that_move_A": [["Re", 1.36]], "Re_at_the_top": {"height_A": 1.78, "neighbours_A": {"W": [2.66, 2.66, 2.67, 2.68, 2.7, 2.75]}, "next_atom_beyond_those_A": 3.12, "Voronoi_volume_A3": 19.1, "Bader_charge_e": -0.51}, "top_over_its_two_ends_eV": {"r²SCAN": [0.05, 1.33]}, "top_over_the_lowest_form_eV": {"r²SCAN": 1.9}}], "lowest_route_along_[1-10]": {"hops_in_a_repeat": 16, "repeat_A": {"[1-10]": 4.48, "[11-1]": 0.0}, "highest_hop": 6, "migration_barrier_eV": {"r²SCAN": 1.9, "PBEsol": 1.73, "RPBE": 1.66}}, "lowest_route_along_[11-1]": {"hops_in_a_repeat": 5, "repeat_A": {"[1-10]": 0.0, "[11-1]": 2.74}, "highest_hop": 2, "migration_barrier_eV": {"r²SCAN": 1.71, "PBEsol": 1.57, "RPBE": 1.51}}}, {"defect": "Re as an interstitial, or on a site beside an interstitial W atom", "not_calculated": "The learned potential put this defect's forms, and any routes that it found, over 1 eV above another's."}], "result": {"in the perfect crystal": {"carried_in_r²SCAN_by": "Re in place of W, with one W vacancy", "activation_energy_eV": {"r²SCAN": 5.31, "PBEsol": 4.94, "RPBE": 4.67}}, "along [1-10]": {"carried_in_r²SCAN_by": "Re in place of W, with one W vacancy", "activation_energy_eV": {"r²SCAN": 4.92, "PBEsol": 4.72, "RPBE": 4.42}}, "along [11-1]": {"carried_in_r²SCAN_by": "Re in place of W, with one W vacancy", "activation_energy_eV": {"r²SCAN": 4.73, "PBEsol": 4.56, "RPBE": 4.27}}, "segregation_energy_eV_negative_if_bound": {"r²SCAN": -0.25, "PBEsol": -0.25, "RPBE": -0.25}, "easiest_top_over_the_lowest_state_in_the_perfect_crystal_eV": {"r²SCAN": 4.48, "PBEsol": 4.31, "RPBE": 4.03}, "easiest_direction_less_the_perfect_crystal_eV": {"r²SCAN": -0.58, "PBEsol": -0.38, "RPBE": -0.4}, "agreement": "The methods agree on the sign. In r²SCAN, PBEsol and RPBE the activation energy is lower along the boundary. They span 0.20 eV, or 34% of the largest.", "with_the_segregation_energy_counted": {"about": "That difference plus the segregation energy is the change in the activation energy of the flux of Re, while it's dilute and in equilibrium with the perfect crystal. A strongly bound one soon fills its sites, and then gains less.", "easiest_direction_less_the_perfect_crystal_eV": {"r²SCAN": -0.83, "PBEsol": -0.63, "RPBE": -0.64}, "agreement": "The methods agree on the sign. In r²SCAN, PBEsol and RPBE that flux has a lower activation energy along the boundary. They span 0.20 eV, or 24% of the largest."}, "log10_rates": {"about": "The common logarithm of (kT/h) exp(−E/kT), per second, with that activation energy as E. The prefactor is assumed, and entropies and correlation are left out, so it may be off by a few powers of ten.", "at_100_C": {"easiest direction": {"r²SCAN": -51.0, "PBEsol": -48.7, "RPBE": -44.8, "spread": 6.2}, "perfect crystal": {"r²SCAN": -58.8, "PBEsol": -53.8, "RPBE": -50.2, "spread": 8.6}}, "at_400_C": {"easiest direction": {"r²SCAN": -22.3, "PBEsol": -21.0, "RPBE": -18.8, "spread": 3.5}, "perfect crystal": {"r²SCAN": -26.6, "PBEsol": -23.8, "RPBE": -21.8, "spread": 4.8}}}}, "structures": {"of": "Re in place of W, with one W vacancy, at the boundary, relaxed in r²SCAN", "cell_A": [[8.9633, 0.0, 0.0], [4.4816, 8.2333, 0.0], [0.0, 0.0, 26.0521]], "boundary_at_z_A": 13.03, "symbols": "W W W W W W W W W W W W W W W W W W W W W W W W W W W W W W W W W W W W W W W W W W W W W W W W W W W W W W W W W W W W W W W W W W W W W W W W W W W W W W W W W W W W W W W W W W W W W W W W W W W W W W W W W W W W W W W W W W W W W W Re", "lowest_form_A": [[0.0, 0.48, 0.0], [2.24, 2.29, 1.37], [2.24, 2.29, 24.68], [4.48, 0.48, 0.0], [6.72, 2.29, 1.37], [6.72, 2.29, 24.68], [4.48, 3.22, 0.0], [6.72, 5.03, 1.37], [6.72, 5.03, 24.68], [4.48, 5.97, 0.0], [6.72, 7.78, 1.37], [6.72, 7.78, 24.68], [8.96, 3.22, 0.0], [11.2, 5.03, 1.37], [11.2, 5.03, 24.68], [8.96, 5.97, 0.0], [11.2, 7.78, 1.37], [11.2, 7.78, 24.68], [-0.0, 1.38, 2.64], [2.24, 0.45, 3.94], [0.0, 2.28, 5.23], [2.24, 1.38, 6.54], [0.0, 0.46, 7.82], [2.24, 2.3, 9.15], [0.04, 1.36, 10.42], [0.02, 2.27, 13.01], [2.24, 0.48, 14.34], [0.01, 1.38, 15.62], [2.24, 2.3, 16.9], [0.0, 0.47, 18.22], [2.24, 1.38, 19.52], [0.0, 2.29, 20.82], [2.24, 0.45, 22.11], [0.0, 1.38, 23.41], [4.48, 1.38, 2.64], [6.72, 0.45, 3.94], [4.48, 2.28, 5.23], [6.72, 1.37, 6.52], [4.48, 0.46, 7.82], [6.72, 2.28, 9.11], [4.45, 1.37, 10.42], [6.73, 0.43, 11.67], [4.47, 2.27, 13.01], [6.73, 0.48, 14.38], [4.48, 1.38, 15.62], [6.72, 2.3, 16.93], [4.48, 0.47, 18.22], [6.72, 1.38, 19.52], [4.48, 2.29, 20.82], [6.72, 0.45, 22.11], [4.48, 1.38, 23.41], [4.48, 4.12, 2.64], [6.72, 3.19, 3.94], [4.48, 5.03, 5.23], [6.72, 4.11, 6.53], [4.48, 3.2, 7.83], [6.72, 5.03, 9.12], [4.47, 4.09, 10.43], [6.73, 3.18, 11.65], [4.5, 5.01, 13.0], [6.73, 3.21, 14.38], [4.47, 4.12, 15.64], [6.72, 5.04, 16.93], [4.48, 3.21, 18.22], [6.72, 4.12, 19.52], [4.48, 5.03, 20.82], [6.72, 3.2, 22.11], [4.48, 4.13, 23.41], [4.48, 6.87, 2.64], [6.72, 5.94, 3.94], [4.49, 7.77, 5.23], [6.72, 6.86, 6.53], [4.48, 5.95, 7.82], [6.72, 7.78, 9.11], [4.48, 6.84, 10.4], [6.73, 5.99, 11.66], [4.49, 7.77, 13.02], [6.73, 5.94, 14.39], [4.49, 6.87, 15.64], [6.73, 7.79, 16.94], [4.48, 5.96, 18.23], [6.72, 6.87, 19.52], [4.48, 7.78, 20.82], [6.72, 5.94, 22.11], [4.48, 6.87, 23.41], [8.96, 4.12, 2.64], [11.2, 3.19, 3.94], [8.96, 5.03, 5.23], [11.2, 4.12, 6.53], [8.97, 3.2, 7.83], [11.21, 5.01, 9.14], [8.98, 4.09, 10.43], [8.95, 5.01, 13.0], [11.21, 3.23, 14.25], [8.98, 4.12, 15.64], [11.21, 5.04, 16.91], [8.97, 3.21, 18.22], [11.21, 4.12, 19.52], [8.96, 5.03, 20.82], [11.2, 3.2, 22.11], [8.96, 4.13, 23.41], [8.96, 6.87, 2.64], [11.2, 5.94, 3.94], [8.96, 7.77, 5.23], [11.2, 6.85, 6.53], [8.97, 5.95, 7.82], [11.21, 7.78, 9.12], [8.97, 6.85, 10.4], [11.21, 5.9, 11.66], [8.96, 7.77, 13.02], [11.21, 5.96, 14.37], [8.96, 6.87, 15.64], [11.21, 7.8, 16.93], [8.97, 5.96, 18.23], [11.2, 6.86, 19.52], [8.96, 7.78, 20.82], [11.2, 5.94, 22.11], [8.96, 6.87, 23.41], [2.24, 0.46, 11.63]], "top_of_the_easiest_route_A": [[0.0, 0.48, 0.0], [2.24, 2.29, 1.37], [2.24, 2.29, 24.68], [4.48, 0.48, 0.0], [6.72, 2.29, 1.37], [6.72, 2.29, 24.68], [4.48, 3.22, 0.0], [6.72, 5.03, 1.37], [6.72, 5.03, 24.68], [4.48, 5.97, 0.0], [6.72, 7.78, 1.37], [6.72, 7.78, 24.68], [8.96, 3.22, 0.0], [11.2, 5.03, 1.37], [11.2, 5.03, 24.68], [8.96, 5.97, 0.0], [11.2, 7.78, 1.37], [11.2, 7.78, 24.68], [0.0, 1.37, 2.64], [2.24, 0.43, 3.94], [-0.0, 2.26, 5.23], [2.24, 1.34, 6.52], [0.0, 0.42, 7.83], [2.24, 2.23, 9.08], [-0.01, 1.3, 10.41], [-0.05, 2.3, 13.04], [2.24, 0.54, 14.26], [0.02, 1.42, 15.64], [2.24, 2.34, 16.91], [0.0, 0.5, 18.22], [2.24, 1.41, 19.52], [0.0, 2.31, 20.82], [2.24, 0.47, 22.11], [0.0, 1.39, 23.41], [4.48, 1.37, 2.64], [6.72, 0.43, 3.94], [4.48, 2.26, 5.23], [6.72, 1.33, 6.53], [4.48, 0.42, 7.83], [6.72, 2.24, 9.11], [4.5, 1.3, 10.41], [6.72, 0.38, 11.67], [4.54, 2.31, 13.04], [6.73, 0.52, 14.39], [4.47, 1.42, 15.64], [6.72, 2.34, 16.94], [4.48, 0.5, 18.22], [6.72, 1.41, 19.52], [4.48, 2.31, 20.82], [6.72, 0.47, 22.11], [4.48, 1.39, 23.41], [4.48, 4.12, 2.64], [6.72, 3.18, 3.94], [4.49, 5.01, 5.23], [6.72, 4.08, 6.53], [4.49, 3.16, 7.82], [6.72, 5.0, 9.11], [4.45, 4.03, 10.43], [6.73, 3.19, 11.65], [4.51, 5.04, 13.0], [6.73, 3.26, 14.39], [4.48, 4.17, 15.64], [6.73, 5.09, 16.94], [4.48, 3.25, 18.22], [6.72, 4.15, 19.52], [4.48, 5.06, 20.82], [6.72, 3.21, 22.11], [4.48, 4.14, 23.41], [4.48, 6.86, 2.64], [6.72, 5.92, 3.94], [4.48, 7.75, 5.23], [6.72, 6.83, 6.54], [4.48, 5.91, 7.82], [6.72, 7.76, 9.16], [4.49, 6.8, 10.4], [6.73, 5.91, 11.64], [4.54, 7.8, 12.99], [6.73, 6.02, 14.37], [4.49, 6.92, 15.62], [6.73, 7.83, 16.92], [4.48, 5.99, 18.22], [6.72, 6.9, 19.52], [4.48, 7.8, 20.82], [6.72, 5.96, 22.11], [4.48, 6.88, 23.41], [8.96, 4.12, 2.64], [11.2, 3.18, 3.94], [8.96, 5.01, 5.23], [11.2, 4.08, 6.52], [8.96, 3.16, 7.82], [11.21, 4.97, 9.13], [9.0, 4.03, 10.42], [8.94, 5.04, 13.0], [11.21, 3.31, 14.33], [8.97, 4.17, 15.64], [11.21, 5.1, 16.92], [8.97, 3.25, 18.22], [11.21, 4.15, 19.52], [8.96, 5.06, 20.82], [11.2, 3.22, 22.11], [8.96, 4.14, 23.41], [8.96, 6.86, 2.64], [11.2, 5.93, 3.94], [8.96, 7.75, 5.23], [11.2, 6.82, 6.53], [8.96, 5.91, 7.82], [11.2, 7.72, 9.12], [8.96, 6.8, 10.4], [11.21, 5.82, 11.66], [8.92, 7.8, 12.99], [11.21, 6.04, 14.36], [8.96, 6.92, 15.62], [11.21, 7.84, 16.93], [8.97, 5.99, 18.22], [11.21, 6.9, 19.52], [8.96, 7.8, 20.82], [11.2, 5.96, 22.11], [8.96, 6.88, 23.41], [2.25, 2.3, 11.71]]}, "run_times": ["search for forms and paths on the learned potential PET-MAD, 13 runs (119 to 129 atoms): 2 to 934 s each on 8 vCPUs (AMD EPYC, Intel Xeon).", "search for forms and paths on the learned potential PET-MAD, 2 runs (119 to 121 atoms): 533 to 7,059 s each on 16 vCPUs (AMD EPYC).", "force constants on the learned potential PET-MAD, from which DFT's optimiser starts, 11 runs (119 to 120 atoms): 32 to 189 s each on 8 vCPUs (AMD EPYC, Intel Xeon).", "r²SCAN relaxations of forms, paths and saddles in the DFT code, 13 runs (119 to 120 atoms): 10 to 97 s each on one H100.", "r²SCAN single point, with a search for lower electronic states, in the DFT code, 19 runs (119 to 128 atoms): 30 to 47 s each on one H100.", "PBEsol stresses of the perfect crystal, for its lattice, in the DFT code (1 atoms): 4 s on 16 vCPUs (AMD EPYC).", "PBEsol single point, with a search for lower electronic states, in the DFT code, 11 runs (119 to 128 atoms): 13 to 28 s each on one H100.", "RPBE stresses of the perfect crystal, for its lattice, in the DFT code (1 atoms): 5 s on 16 vCPUs (AMD EPYC).", "RPBE single point, with a search for lower electronic states, in the DFT code, 11 runs (119 to 128 atoms): 14 to 41 s each on one H100.", "PBEsol single point, with a search for lower electronic states, in the DFT code, 2 runs (120 to 128 atoms): 88 to 232 s each on 16 vCPUs (AMD EPYC).", "RPBE single point, with a search for lower electronic states, in the DFT code, 2 runs (120 to 128 atoms): 81 to 228 s each on 16 vCPUs (AMD EPYC).", "r²SCAN relaxations of forms, paths and saddles in the DFT code, 5 runs (127 to 128 atoms): 351 to 1,197 s each on 8 vCPUs (AMD EPYC 9755)."]}